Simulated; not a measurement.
{"property": "nucleation of a metal on a surface: a small cluster, flat against heaped", "metal": "Pd", "atoms": 2, "substrate": "Si(111), with one CH₃ on each top Si atom", "series": ["Pd clusters on Si(111), with one CH₃ on each top Si atom, by the number of atoms", "Clusters of 2 atoms on Si(111), with one CH₃ on each top Si atom, by the metal", "Clusters of 2 Pd atoms, by the substrate"], "slab": "The slab was cut from the bulk crystal, with 3 bilayers and an H-capped back. The lowest bilayer and its H are held. Its cell has 99 atoms. A cluster on top may be only metastable, and bindings can't be compared between metals here.", "method": "Plane-wave PAW DFT, with a dipole correction, a 2×2 k-mesh and 0.03 eV of Gaussian smearing, from which the energies are extrapolated to none. r²SCAN+rVV10 (cutoff 510 eV) chose the structures. PBEsol (510 eV) and rev-vdW-DF2 (510 eV) relaxed those again wherever they give a value, with no wider search. All are on r²SCAN+rVV10's lattice. HSE06+D3(BJ) (510 eV) gives single points on r²SCAN+rVV10's structures. In the DFT code each final energy had a search for lower electronic states with collinear spins, which doesn't try every magnetic order. There is no spin–orbit, zero-point or thermal term, and no vibrations were calculated. The free atom is in each method's lowest state, which needn't be the real atom's.", "search": "The learned potentials PET-MAD-S v1.6.0 and PET-OMat-S v1.0.0 (with D3) and a third one relaxed 406 random, grown and altered starts, some of them as deep as the lone adatom, and any that split or came within 4.3 Å of its periodic image was dropped. r²SCAN+rVV10 at 450 eV on a 1×1 k-mesh shifted off Γ began to relax 33 of their low structures, and went on with 22, of which 13 had the full settings. A potential also chose some of the relaxations' steps, but every structure here ends on DFT's own forces (at most 0.06 eV/Å, or 0.08 in the other relaxed methods).", "definitions": "A cluster is heaped if an atom sits on top of others, or stands over 1.2 Å above one and clearly further from the slab, so an upright one counts. Any other is called flat, and can be tilted, puckered or even three-dimensional. Either may be a saddle. One under which a bond of the slab has parted counts apart, as reacted. Reactions, alloying and defects weren't searched for. But for their difference, the energies are of the lower of flat and heaped, and a positive binding is a gain.", "known_errors": "This method missed our own marks against measurements. In r²SCAN+rVV10, dimers' binding on metals had a median error of 47% (0.09 eV; always guessing the measured median gives 34%), too strong in 6 of 14, with the right sign in 10 of 11 changes over 0.1 eV. Lone atoms' binding, nearly all on metals, had a median error of 26% (0.53 eV; always guessing the measured median gives 15%), too strong in 21 of 26, with the right sign in 48 of 62 changes over 0.1 eV. Whether the flat cluster of six is the lower gave the observed wetting in 50 of 59 pairs, and wrongly said 'wets' in 9 and 'does not wet' in 0, while guessing that metals alone are wetted gets 50. No nitride, silica or passivated face was among these. A search of twice the effort from another seed, on 25 random pairs of this sort, ended over 0.1 eV lower for 8 of 129 structures and as much higher for 1 (by at most 1.2 eV, or 11% of that one's binding against free atoms). It found 6 forms that the first hadn't, and missed 3. With a denser mesh (and a metal one layer thicker) or a wider sheet, the binding per atom of 12 clusters of four against free atoms moved by at most 0.09 eV (2%). Heaped less flat moved by at most 0.11 eV (10% of its mean size), but for one case whose new search missed the lowest heap, by 2.0 eV.", "doubts": ["Bulk Pd is magnetic in r²SCAN+rVV10, which the real metal isn't.", "Some of these results are doubtful; see the notes after them."], "note": "Its flat form's atoms differ in height by 1.8 Å, so that form isn't a level layer.", "energies_eV": {"binding per atom, against lone adatoms": {"r²SCAN+rVV10": 0.06, "PBEsol": 0.04, "rev-vdW-DF2": 0.07, "HSE06+D3(BJ)": 0.1}, "binding of the last atom, against a lone adatom": {"r²SCAN+rVV10": 0.11, "PBEsol": 0.08, "rev-vdW-DF2": 0.14, "HSE06+D3(BJ)": 0.19}, "energy per atom over the bulk metal": {"r²SCAN+rVV10": 0.83, "PBEsol": 0.46, "rev-vdW-DF2": 0.91}, "binding per atom, against free atoms": {"r²SCAN+rVV10": 3.61, "PBEsol": 3.99, "rev-vdW-DF2": 3.11, "HSE06+D3(BJ)": 3.24}}, "agreement_on_the_sign": {"binding per atom, against lone adatoms": "too close to tell, as a value is within 0.04 eV of zero"}, "changes_of_form": ["Of the heaped structures that r²SCAN+rVV10 followed, 4 became flat, 1 fell apart, 2 reacted with the surface and 1 didn't converge. So the one that is given may be barely stable, or a saddle."], "reacted_over_the_lowest_intact_in_r²SCAN+rVV10_eV": -0.12, "structures_in_r²SCAN+rVV10": {"surface_cell_ang": [[11.53, 0.0], [-5.77, 9.99]], "flat": {"shape": "a line", "raised_atoms": 0, "distances_between_neighbours_ang": [2.81], "each_atom's_nearest_in_the_slab_ang": ["Si 2.38, Si 2.38, Si 2.39, Si 2.48, Si 2.51, Si 2.51", "Si 2.38, Si 2.38, Si 2.39, Si 2.49, Si 2.54, Si 2.55"], "heights_over_the_clean_slab's_highest_atom_but_H_ang": [-2.88, -4.72], "largest_move_of_a_slab_atom_but_H_ang": 0.19, "atoms'_Hirshfeld_moments_muB": [0.0, 0.0], "moment_of_the_cell_muB": 0.0, "highest_filled_and_lowest_empty_level_on_the_mesh_from_the_vacuum_eV": [-3.59, -2.73], "binding_within_the_cluster_lifted_off_and_frozen_eV": 1.19, "binding_of_that_frozen_cluster_to_the_slab_eV": 6.02, "distance_to_its_periodic_image_ang": 9.9, "atoms_from_its_middle_ang": ["Pd 0.92 -0.53 0.92", "Pd -0.92 0.53 -0.92"], "nearest_slab_atoms_ang": ["Si 1.08 1.78 -1.23", "Si -1.00 -1.82 -1.22", "Si 1.00 1.83 1.16", "Si -1.09 -1.78 1.16", "Si 2.98 -1.72 1.14", "Si -2.97 1.72 -1.24", "Si -1.03 0.59 1.95", "Si 1.02 -0.59 -2.02", "Si 2.92 0.58 1.95", "Si 0.96 -2.82 1.95", "Si -0.95 2.82 -2.04", "Si -2.92 -0.58 -2.04", "Si -2.93 1.69 1.13", "Si 2.93 -1.69 -1.23"]}, "heaped": {"shape": "a line", "raised_atoms": 1, "distances_between_neighbours_ang": [2.69], "each_atom's_nearest_in_the_slab_ang": ["H 2.02, H 2.06, H 2.06, C 2.44", "H 2.11, H 2.12, Si 2.38, Si 2.38, Si 2.38, C 2.46, C 2.47"], "heights_over_the_clean_slab's_highest_atom_but_H_ang": [1.54, -0.64], "largest_move_of_a_slab_atom_but_H_ang": 0.45, "bader_charge_e": -0.26, "atoms'_Hirshfeld_moments_muB": [0.0, 0.0], "moment_of_the_cell_muB": 0.0, "highest_filled_and_lowest_empty_level_on_the_mesh_from_the_vacuum_eV": [-3.66, -2.66], "binding_within_the_cluster_lifted_off_and_frozen_eV": 1.36, "binding_of_that_frozen_cluster_to_the_slab_eV": 2.44, "distance_to_its_periodic_image_ang": 10.3, "atoms_from_its_middle_ang": ["Pd -0.09 0.78 1.09", "Pd 0.09 -0.78 -1.09"], "nearest_slab_atoms_ang": ["H 0.97 1.95 -0.17", "H -0.84 2.28 -0.11", "H -1.44 -0.60 0.36", "H 1.62 -0.68 0.35", "Si 0.10 0.46 -3.12", "Si -1.93 -0.70 -2.35", "Si 2.12 -0.70 -2.35", "C 0.15 2.64 -0.48", "H 0.37 -3.00 -0.06", "C -2.27 -0.75 -0.41", "C 2.46 -0.74 -0.40", "H 0.35 3.61 -0.02", "H -2.72 -1.70 -0.14", "H 2.99 -1.66 -0.16", "H -2.97 0.05 -0.17", "C 0.03 -3.96 -0.45", "H 3.07 0.12 -0.16", "H -2.93 2.11 -0.04"]}, "reacted": {"shape": "a line", "distances_between_neighbours_ang": [2.84], "each_atom's_nearest_in_the_slab_ang": ["Si 2.36, Si 2.40, Si 2.44, Si 2.48, Si 2.49, Si 2.50", "Si 2.40, Si 2.41, Si 2.42, Si 2.45, Si 2.50, Si 2.53"], "heights_over_the_clean_slab's_highest_atom_but_H_ang": [-2.45, -3.64], "slab_bonds_parted": {"Si–Si": 1}, "largest_move_of_a_slab_atom_but_H_ang": 0.53, "atoms'_Hirshfeld_moments_muB": [0.0, 0.0], "moment_of_the_cell_muB": 0.0, "highest_filled_and_lowest_empty_level_on_the_mesh_from_the_vacuum_eV": [-3.31, -2.72], "distance_to_its_periodic_image_ang": 9.1, "atoms_from_its_middle_ang": ["Pd -1.27 -0.23 0.59", "Pd 1.27 0.23 -0.59"], "nearest_slab_atoms_ang": ["Si 0.43 -1.84 0.30", "Si -1.49 2.16 0.43", "Si 0.47 1.26 1.42", "Si 2.46 2.07 0.43", "Si 0.42 -1.53 -2.07", "Si -1.58 -2.59 1.26", "Si -3.47 -1.37 0.38", "Si -3.42 0.90 1.22", "Si 2.38 1.97 -2.00", "Si 2.39 -0.31 -2.79", "H -1.05 -1.70 3.52", "Si -1.43 1.94 -1.95", "H -2.91 0.03 3.51", "Si -1.48 -0.31 -2.76", "H -0.47 0.85 3.69"]}}, "states_in_HSE06+D3(BJ)": {"flat": {"moment_of_the_cell_muB": 0.0, "highest_filled_and_lowest_empty_level_on_the_mesh_from_the_vacuum_eV": [-3.82, -2.55]}, "heaped": {"moment_of_the_cell_muB": 0.0, "highest_filled_and_lowest_empty_level_on_the_mesh_from_the_vacuum_eV": [-3.94, -2.51]}, "clean slab": {"band_edges_from_the_vacuum_on_a_3x3_mesh_through_Gamma_eV": [-4.23, -2.56]}}, "lone_adatom": {"binding_against_the_free_atom_eV": {"r²SCAN+rVV10": 3.55, "PBEsol": 3.95, "rev-vdW-DF2": 3.05, "HSE06+D3(BJ)": 3.15}, "in_r²SCAN+rVV10": {"each_atom's_nearest_in_the_slab_ang": ["Si 2.37, Si 2.37, Si 2.37, Si 2.49, Si 2.50, Si 2.50"], "heights_over_the_clean_slab's_highest_atom_but_H_ang": [-2.91], "largest_move_of_a_slab_atom_but_H_ang": 0.14, "atoms'_Hirshfeld_moments_muB": [0.0], "moment_of_the_cell_muB": 0.0, "highest_filled_and_lowest_empty_level_on_the_mesh_from_the_vacuum_eV": [-3.73, -2.7]}}, "free_atom's_unpaired_electrons": {"r²SCAN+rVV10": 0.0, "PBEsol": 0.0, "rev-vdW-DF2": 0.0, "HSE06+D3(BJ)": 0.0}, "bulk_metal_cohesive_energy_eV": {"r²SCAN+rVV10": 4.44, "PBEsol": 4.44, "rev-vdW-DF2": 4.02}, "clean_slab_in_r²SCAN+rVV10": {"band_edges_from_the_vacuum_on_a_3x3_mesh_through_Gamma_eV": [-3.96, -2.72]}, "notes_on_the_results": {"doubts": ["The lone adatom lies 2.9 Å below the slab's highest atom but H, and so in the surface or a hollow of it.", "An atom of the flat cluster lies 4.7 Å below the slab's highest atom but H, and so in the surface or a hollow of it.", "An atom of the heaped cluster lies 0.6 Å below the slab's highest atom but H, and so in the surface or a hollow of it.", "The cluster that the energies use lies wholly beneath the slab's top layer, so they say nothing of how the metal binds to this surface or wets it.", "The flat cluster lies down in the surface or beneath it, and the heaped one higher, so heaped less flat compares two places, and isn't a preference of shape.", "With 2 Pd, a heaped structure that was about 1.6 eV lower on the rough settings didn't keep that form as it was relaxed further. So the heaped one that is left lies high, and the energies that would rest on it are left out.", "With 2 Pd a reacted structure lies lower in r²SCAN+rVV10, so the intact ones that the energies use are only metastable.", "1 of the promising structures' relaxations didn't converge, and could have ended lower."]}, "run_times": ["relaxations with a learned potential, and not DFT, 6 runs (100 to 101 atoms): 1 to 23 s each on one shared H100.", "search for a cluster's structures on the learned potential PET-MAD-S v1.6.0, 2 runs (100 to 101 atoms): 165 to 870 s each on 8 vCPUs (AMD EPYC).", "search for a cluster's structures on the learned potential PET-OMat-S v1.0.0, 2 runs (100 to 101 atoms): 439 to 1,356 s each on 8 vCPUs (AMD EPYC).", "r²SCAN+rVV10 points of a first look at a cluster, in the DFT code, 9 runs (100 to 101 atoms): 73 to 195 s each on 8 vCPUs (AMD EPYC, AMD EPYC 9755, Intel Xeon).", "r²SCAN+rVV10 points of a first look at a cluster (first steps chosen on PET-MAD-S v1.6.0, corrected to them), in the DFT code, 12 runs (100 to 101 atoms): 69 to 311 s each on 8 vCPUs (AMD EPYC, AMD EPYC 9755, Intel Xeon).", "r²SCAN+rVV10 points of a first look at a cluster (first steps chosen on PET-OMat-S v1.0.0, corrected to them), in the DFT code, 10 runs (100 to 101 atoms): 83 to 237 s each on 8 vCPUs (AMD EPYC, AMD EPYC 9755, Intel Xeon).", "r²SCAN+rVV10 points that relax a cluster (first steps chosen on PET-OMat-S v1.0.0, corrected to them), in the DFT code, 8 runs (100 to 101 atoms): 22 to 790 s each on 8 vCPUs (AMD EPYC, AMD EPYC 9755, Intel Xeon).", "r²SCAN+rVV10 points that relax a cluster, in the DFT code, 6 runs (100 to 101 atoms): 29 to 336 s each on 8 vCPUs (AMD EPYC, Intel Xeon).", "r²SCAN+rVV10 points that relax a cluster, with the search for lower states (first steps chosen on PET-OMat-S v1.0.0, corrected to them), in the DFT code, 6 runs (100 to 101 atoms): 172 to 1,314 s each on 16 vCPUs (AMD EPYC, AMD EPYC 9755, Intel Xeon, Intel Xeon Platinum 8488C).", "r²SCAN+rVV10 points that relax a cluster, with the search for lower states, in the DFT code, 10 runs (101 atoms): 308 to 1,378 s each on 16 vCPUs (AMD EPYC, Intel Xeon).", "r²SCAN+rVV10 points that relax a cluster (first steps chosen on PET-MAD-S v1.6.0, corrected to them), in the DFT code, 5 runs (101 atoms): 25 to 98 s each on 8 vCPUs (AMD EPYC, Intel Xeon).", "r²SCAN+rVV10 points that relax a cluster, with the search for lower states (first steps chosen on PET-MAD-S v1.6.0, corrected to them), in the DFT code, 4 runs (101 atoms): 191 to 972 s each on 16 vCPUs (AMD EPYC, Intel Xeon).", "search for a cluster's structures at the lone adatom's depth, on the learned potential PET-MAD-S v1.6.0, 3 runs (101 atoms): 88 to 122 s each on 16 vCPUs (AMD EPYC, Intel Xeon).", "search for a cluster's structures at the lone adatom's depth, on the learned potential PET-OMat-S v1.0.0, 3 runs (101 atoms): 102 to 214 s each on 16 vCPUs (AMD EPYC, Intel Xeon).", "r²SCAN+rVV10 points of a first look at a cluster (first steps chosen on PET-OMat-S v1.0.0, corrected to them), in the DFT code, 5 runs (101 atoms): 18 to 30 s each on one H100.", "r²SCAN+rVV10 points that relax a cluster (first steps chosen on PET-OMat-S v1.0.0, corrected to them), in the DFT code, 2 runs (101 atoms): 13 s each on one H100.", "r²SCAN+rVV10 points of a first look at a cluster (first steps chosen on PET-MAD-S v1.6.0, corrected to them), in the DFT code, 3 runs (101 atoms): 19 to 37 s each on one H100.", "r²SCAN+rVV10 points that relax a cluster (first steps chosen on PET-MAD-S v1.6.0, corrected to them), in the DFT code, 2 runs (101 atoms): 18 to 31 s each on one H100.", "PBEsol points that relax a cluster, with the search for lower states (first steps chosen on PET-MAD-S v1.6.0, corrected to them), in the DFT code (101 atoms): 167 s on 16 vCPUs (Intel Xeon).", "rev-vdW-DF2 points that relax a cluster, with the search for lower states (first steps chosen on PET-MAD-S v1.6.0, corrected to them), in the DFT code (101 atoms): 180 s on 16 vCPUs (Intel Xeon).", "HSE06+D3(BJ) single point of a cluster on its slab, with the search for lower states, in the DFT code, 2 runs (101 atoms): 40 to 60 s each on one H100.", "r²SCAN+rVV10 single points of a cluster lifted off its slab, with the search for lower states, in the DFT code, 2 runs (2 atoms): 51 to 114 s each on 8 vCPUs (AMD EPYC, Intel Xeon).", "PBEsol points that relax a cluster, with the search for lower states, in the DFT code (101 atoms): 308 s on 16 vCPUs (Intel Xeon).", "rev-vdW-DF2 points that relax a cluster, with the search for lower states, in the DFT code (101 atoms): 374 s on 16 vCPUs (Intel Xeon).", "r²SCAN+rVV10 relaxation of a clean slab (99 atoms): 93 s on 16 vCPUs (AMD EPYC).", "test of whether clusters break a slab's bonds, on the learned potential PET-MAD-S v1.6.0 (103 atoms): 511 s on 4 vCPUs (AMD EPYC).", "test of whether clusters break a slab's bonds, on the learned potential PET-OMat-S v1.0.0 (103 atoms): 384 s on 4 vCPUs (AMD EPYC).", "drawing of a cluster's random starts, 14 runs (100 to 105 atoms): 3 to 5 s each on 4 vCPUs (AMD EPYC, Intel Xeon).", "PBEsol relaxation of a clean slab, 2 runs (99 atoms): 16 to 75 s each on 16 vCPUs (AMD EPYC).", "PBEsol points that relax a cluster, with the search for lower states (first steps chosen on PET-OMat-S v1.0.0, corrected to them), in the DFT code (100 atoms): 118 s on 16 vCPUs (AMD EPYC).", "rev-vdW-DF2 relaxation of a clean slab, 2 runs (99 atoms): 27 to 80 s each on 16 vCPUs (AMD EPYC).", "rev-vdW-DF2 points that relax a cluster, with the search for lower states (first steps chosen on PET-OMat-S v1.0.0, corrected to them), in the DFT code (100 atoms): 317 s on 16 vCPUs (AMD EPYC 9755).", "HSE06+D3(BJ) single point of a cluster on its slab, with the search for lower states, in the DFT code (100 atoms): 988 s on 32 vCPUs (AMD EPYC 9755).", "r²SCAN+rVV10 single point of a clean slab, with the search for lower states, in the DFT code (99 atoms): 90 s on 16 vCPUs (AMD EPYC).", "r²SCAN+rVV10 states of a free atom in the DFT code (1 atoms): 108 s on 8 vCPUs (AMD EPYC).", "r²SCAN+rVV10 relaxation of a bulk metal in the DFT code (1 atoms): 13 s on 8 vCPUs (AMD EPYC).", "r²SCAN+rVV10 single point of a clean slab, for its band edges, in the DFT code (99 atoms): 9 s on one H200.", "PBEsol single point of a clean slab, with the search for lower states, in the DFT code (99 atoms): 69 s on 16 vCPUs (AMD EPYC).", "PBEsol states of a free atom in the DFT code (1 atoms): 21 s on 8 vCPUs (AMD EPYC).", "PBEsol relaxation of a bulk metal in the DFT code (1 atoms): 9 s on 8 vCPUs (AMD EPYC).", "rev-vdW-DF2 single point of a clean slab, with the search for lower states, in the DFT code (99 atoms): 63 s on 16 vCPUs (AMD EPYC).", "rev-vdW-DF2 states of a free atom in the DFT code (1 atoms): 38 s on 8 vCPUs (AMD EPYC).", "rev-vdW-DF2 relaxation of a bulk metal in the DFT code (1 atoms): 10 s on 8 vCPUs (AMD EPYC).", "HSE06+D3(BJ) single point of a clean slab, with the search for lower states, in the DFT code (99 atoms): 29 s on one H100.", "HSE06+D3(BJ) states of a free atom in the DFT code (1 atoms): 50 s on 8 vCPUs (Intel Xeon).", "HSE06+D3(BJ) single point of a clean slab, for its band edges, in the DFT code (99 atoms): 12 s on one H200."]}